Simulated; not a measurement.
{"formula": "CeEu2Si4", "space_group": "Immm", "property": "Bader charges", "method": {"name": "r²SCAN, with Bader's analysis of the density", "program": "our DFT code", "known_error": "In our tests on over 100 crystals, our DFT code's and VASP's mean charges of an element differed by 0.01 e in the median, and by about 0.3 e at most, in perchlorates, where our DFT code's match a calculation with all the electrons."}, "notes": ["Sites are numbered by element in the order of the structure's list, and are given only where an element's atoms differ by 0.05 e or more.", "A Bader charge is not an oxidation state: in a salt it's usually smaller, and in an alloy it also counts how the atoms share the space.", "Our own script averages the atoms' charges, and gives any maximum of the density on a bond between two like atoms of a non-metal or metalloid to those atoms.", "Electrons between the atoms, as in an electride, count as an atom's unless the density has a maximum there.", "The remaining notes are on the crystal's structure and ground state.", "r²SCAN leaves the 4f electron of trivalent Ce at the Fermi level, which can make an insulator a metal. A partly filled 4f shell has several states in r²SCAN, and a calculation can end in one that is up to 0.1 eV per atom above the lowest. r²SCAN puts Eu's filled 4f levels too high, which narrows the gap of a compound of divalent Eu or closes it, and its volume can be 5% too small.", "r²SCAN can give a metal moments that are too large, or that the real one lacks, and can choose the wrong order."], "values": {"mean_charges_e": {"Ce": 1.37, "Eu": 1.13, "Si": -0.91}, "charges_of_unlike_sites_e": {"Si1": -0.83, "Si2": -0.98}, "mean_basin_volumes_Å3": {"Ce": 21.9, "Eu": 21.6, "Si": 23.3}}, "structure": {"cell": {"a": 3.928, "b": 4.44, "c": 18.189}, "sites": [["Ce", "2a", 0, 0, 0], ["Eu", "4j", 0.5, 0, 0.185], ["Si", "4i", 0, 0, 0.4355], ["Si", "4j", 0.5, 0, 0.3617]], "relaxed_in": "r²SCAN", "starting_structure": "a guess, made by putting other elements into another crystal's structure, and relaxing or resizing it with learned potentials"}, "ground_state": {"method": "r²SCAN", "program": "our DFT code", "energy_above_hull_meV_per_atom": 0, "magnetic_order": "ferrimagnetic"}, "run_times": {"this_property": ["Our DFT code, r²SCAN single point with Bader charges (7 atoms, 640 k-points, spin-polarised): 40 s on 16 vCPUs (AMD EPYC)."]}}